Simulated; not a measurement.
{"series": "Adsorption of the hydrides of C, N, O and F on bare monoclinic WO₃(001)", "what_changes": "the element", "about": "These values are gathered from the members' own records, and the series may have further members that aren't given here. A pair of members is compared in the methods that have both. The methods disagree on it if two put it in opposite orders, each by more than any stated margin, and it's otherwise too close to tell if one is within that margin. Signs are counted likewise. A percentage is null where the mean size is within the margin. Agreement between methods doesn't show that they're right.", "quantities": [{"quantity": "adsorption energy, in eV", "methods_and_checks": ["Plane-wave PAW DFT, with one adsorbate in a periodic slab's cell. A learned potential proposed the poses, r²SCAN+rVV10 relaxed the best, and the other functionals took its lowest structure, which they relaxed again on metals and left as it was elsewhere, so another form may be lower in them. Each value is for the lowest structure found in which the adsorbate stays whole, counted from the clean slab and the free adsorbate, and is negative for binding. A member that reacted in every start, or in effect in its lowest structure, is missing. Reactions weren't searched for and no barrier was calculated, so a member with no remark on a lower product may be only metastable too. Members can also differ in their cell, as each one's coverage shows, and unlike surfaces in their slab's thickness and in how fully they're ended."], "members": [{"member": "NH3", "note": "0.9 per nm²; N bonded to the surface's W at 2.33 Å, hydrogen-bonded", "r²SCAN+rVV10": -1.58, "rev-vdW-DF2": -1.42, "RPBE-D3": -1.2, "HSE06-D3": -1.4, "ωB97M-V": -1.53}, {"member": "H2O", "note": "0.9 per nm²; O bonded to the surface's W at 2.29 Å, hydrogen-bonded", "r²SCAN+rVV10": -1.24, "rev-vdW-DF2": -1.06, "RPBE-D3": -0.81, "HSE06-D3": -1.0, "ωB97M-V": -1.17}, {"member": "HF", "note": "0.9 per nm²; F bonded to the surface's W at 2.33 Å, hydrogen-bonded; its class is unchecked against measurements", "r²SCAN+rVV10": -0.85, "rev-vdW-DF2": -0.69, "RPBE-D3": -0.37, "HSE06-D3": -0.54, "ωB97M-V": -0.73}], "agreement": {"margin": 0.05, "all methods": {"on_each_member's_sign": {"agree": 3, "disagree": 0}, "on_each_pair's_order": {"agree": 3, "disagree": 0}}, "rev-vdW-DF2 against r²SCAN+rVV10": {"on_each_member's_sign": {"agree": 3, "disagree": 0}, "on_each_pair's_order": {"agree": 3, "disagree": 0}, "mean_difference": 0.167, "mean_absolute_difference_as_percent_of_the_mean_size": 13.6, "mean_absolute_difference_in_changes_between_members_as_percent_of_their_mean_size": 2.7}, "RPBE-D3 against r²SCAN+rVV10": {"on_each_member's_sign": {"agree": 3, "disagree": 0}, "on_each_pair's_order": {"agree": 3, "disagree": 0}, "mean_difference": 0.43, "mean_absolute_difference_as_percent_of_the_mean_size": 35.1, "mean_absolute_difference_in_changes_between_members_as_percent_of_their_mean_size": 13.7}, "HSE06-D3 against r²SCAN+rVV10": {"on_each_member's_sign": {"agree": 3, "disagree": 0}, "on_each_pair's_order": {"agree": 3, "disagree": 0}, "mean_difference": 0.243, "mean_absolute_difference_as_percent_of_the_mean_size": 19.9, "mean_absolute_difference_in_changes_between_members_as_percent_of_their_mean_size": 17.8}, "ωB97M-V against r²SCAN+rVV10": {"on_each_member's_sign": {"agree": 3, "disagree": 0}, "on_each_pair's_order": {"agree": 3, "disagree": 0}, "mean_difference": 0.08, "mean_absolute_difference_as_percent_of_the_mean_size": 6.5, "mean_absolute_difference_in_changes_between_members_as_percent_of_their_mean_size": 9.6}}}]}